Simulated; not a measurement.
{"series": "A film of wurtzite Al₀.₆₇Sc₀.₃₃N (0001), 8 cation planes thick, at the polar bulk's lattice, between Mo(110) electrodes, polarised upwards, with one N vacancy", "what_changes": "the defect's depth, from the bottom", "about": "These values are gathered from the members' own records, and the series may have further members that aren't given here. A pair of members is compared in the methods that have both. The methods disagree on it if two put it in opposite orders, each by more than any stated margin, and it's otherwise too close to tell if one is within that margin. Signs are counted likewise. A percentage is null where the mean size is within the margin. Agreement between methods doesn't show that they're right.", "quantities": [{"quantity": "the energy to make the defect, in eV, against half of N₂", "methods_and_checks": ["Each is a shorted, periodic stack at 0 K, relaxed in r²SCAN+rVV10 in VASP from one domain, with interfaces that the learned potential PET-MAD proposed. The other methods are single points on that structure. The electrodes are strained onto the film, by amounts and in cells that can differ between members. An alloy is one ordered arrangement. A stack with an electrode of pure Fe, Co or Ni has collinear spin, and any other has no spin, even if it's magnetic. A defect can trade electrons with the electrodes, and a charged one is then a sheet of charge, which can cost more than a dilute one would. These energies have no measured values to be checked against. Faces of nearly the same energy can have very different barriers, and the search can miss a lower one. Between HfO₂, Hf₀.₅Zr₀.₅O₂ and ZrO₂ on one electrode, beyond the usual shift between those films, 30% of the barriers differed by over 0.25 eV (14% of their mean), and the worst by 2.5 eV, which can reverse the change on switching. So such a difference may come from the face that was found, and not from the film or electrode."], "members": [{"member": "in the outermost layer at the bottom face", "note": "There is one in 83 Å², and the emptied site is -0.7 Å above the bottom cation plane.", "r²SCAN+rVV10": 2.59, "PBEsol": 2.25, "LDA": 2.64, "RPBE": 1.78}, {"member": "in the layer of cation plane 2", "note": "There is one in 83 Å², and the emptied site is 1.9 Å above the bottom cation plane.", "r²SCAN+rVV10": 4.44, "PBEsol": 3.95, "LDA": 4.41, "RPBE": 3.38}, {"member": "in the layer of cation plane 3", "note": "There is one in 83 Å², and the emptied site is 4.5 Å above the bottom cation plane.", "r²SCAN+rVV10": 4.7, "PBEsol": 4.2, "LDA": 4.67, "RPBE": 3.57}, {"member": "in the layer of cation plane 4", "note": "There is one in 83 Å², and the emptied site is 7.0 Å above the bottom cation plane.", "r²SCAN+rVV10": 4.77, "PBEsol": 4.29, "LDA": 4.76, "RPBE": 3.66}, {"member": "in the layer of cation plane 5", "note": "There is one in 83 Å², and the emptied site is 9.5 Å above the bottom cation plane.", "r²SCAN+rVV10": 4.77, "PBEsol": 4.29, "LDA": 4.75, "RPBE": 3.68}, {"member": "in the layer of cation plane 6", "note": "There is one in 83 Å², and the emptied site is 11.8 Å above the bottom cation plane.", "r²SCAN+rVV10": 4.67, "PBEsol": 4.17, "LDA": 4.62, "RPBE": 3.62}, {"member": "in the layer of cation plane 7", "note": "There is one in 83 Å², and the emptied site is 14.5 Å above the bottom cation plane. It has doubts on a distorted electrode.", "r²SCAN+rVV10": 4.43, "PBEsol": 3.94, "LDA": 4.39, "RPBE": 3.37}, {"member": "in the outermost layer at the top face", "note": "There is one in 83 Å², and the emptied site is 16.9 Å above the bottom cation plane.", "r²SCAN+rVV10": 3.36, "PBEsol": 2.92, "LDA": 3.34, "RPBE": 2.39}], "agreement": {"margin": 0.05, "all methods": {"on_each_member's_sign": {"agree": 8, "disagree": 0}, "on_each_pair's_order": {"agree": 24, "disagree": 0, "too_close_to_tell": 4}}, "PBEsol against r²SCAN+rVV10": {"on_each_member's_sign": {"agree": 8, "disagree": 0}, "on_each_pair's_order": {"agree": 25, "disagree": 0, "too_close_to_tell": 3}, "mean_difference": -0.465, "mean_absolute_difference_as_percent_of_the_mean_size": 11.0, "mean_absolute_difference_in_changes_between_members_as_percent_of_their_mean_size": 6.3}, "LDA against r²SCAN+rVV10": {"on_each_member's_sign": {"agree": 8, "disagree": 0}, "on_each_pair's_order": {"agree": 25, "disagree": 0, "too_close_to_tell": 3}, "mean_difference": -0.0187, "mean_absolute_difference_as_percent_of_the_mean_size": 0.7, "mean_absolute_difference_in_changes_between_members_as_percent_of_their_mean_size": 3.8}, "RPBE against r²SCAN+rVV10": {"on_each_member's_sign": {"agree": 8, "disagree": 0}, "on_each_pair's_order": {"agree": 24, "disagree": 0, "too_close_to_tell": 4}, "mean_difference": -1.03, "mean_absolute_difference_as_percent_of_the_mean_size": 24.5, "mean_absolute_difference_in_changes_between_members_as_percent_of_their_mean_size": 13.1}}}]}